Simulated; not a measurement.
{"formula": "MgS2O6F2", "space_group": "P-3", "property": "Bader charges", "method": {"name": "r²SCAN+rVV10, with Bader's analysis of the density", "program": "our DFT code", "known_error": "In our tests on over 100 crystals, our DFT code's and VASP's mean charges of an element differed by 0.01 e in the median, and by about 0.3 e at most, in perchlorates, where our DFT code's match a calculation with all the electrons."}, "notes": ["A Bader charge is not an oxidation state: in a salt it's usually smaller, and in an alloy it also counts how the atoms share the space.", "Our own script averages the atoms' charges, and gives any maximum of the density on a bond between two like atoms of a non-metal or metalloid to those atoms.", "The remaining notes are on the crystal's structure and ground state.", "The gap in r²SCAN+rVV10 is typically 20 to 30% too narrow, by our tests."], "structure": {"cell": {"a": 5.038, "c": 6.515}, "sites": [["Mg", "1a", 0, 0, 0], ["S", "2d", "1/3", "2/3", 0.2345], ["O", "6g", 0.0851, 0.3654, 0.1827], ["F", "2d", "1/3", "2/3", 0.4734]], "relaxed_in": "r²SCAN+rVV10", "starting_structure": "a guess, made by putting other elements into another crystal's structure, and relaxing or resizing it with learned potentials"}, "values": {"mean_charges_e": {"Mg": 1.8, "S": 4.14, "O": -1.44, "F": -0.73}, "mean_basin_volumes_Å3": {"Mg": 4.6, "S": 3.5, "O": 16.1, "F": 14.8}}, "ground_state": {"method": "r²SCAN+rVV10", "program": "our DFT code", "energy_above_hull_meV_per_atom": 0, "magnetic_order": "none"}, "notes_on_the_results": {"notes": ["The basins leave out 4% of the cell, where the density is under 0.001 electrons per bohr³."]}, "run_times": {"this_property": ["Our DFT code, r²SCAN+rVV10 single point with Bader charges (11 atoms, 288 k-points): 14 s on 4 vCPUs (AMD EPYC)."]}}